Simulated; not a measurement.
{"material": "Fm-3m TaN(100) on Pmc2₁ AlGaN₂(010) [wurtzite (10-10)]", "family": "metals on semiconductors and insulators", "design": {"substrate": "AlGaN2", "film": "TaN Fm-3m", "fit": 1}, "method": "One abrupt interface between two stoichiometric slabs in vacuum, at 0 K, with the film strained to the substrate. Indices are on the axes of each space group's standard setting. Each crystal was relaxed beforehand in r²SCAN+rVV10 in VASP. The learned potential PET-MAD ranked its faces and endings, and with D3 chose the arrangement, and but for magnetic metals and some other magnets set the film's thinning and inner displacements and each slab's far face, which DFT holds as they are. r²SCAN+rVV10 in our DFT code (PAW, 480 eV, dipole correction) relaxed up to 6 Å on each side of the interface, and the same atoms of each slab alone, for up to three pairs of endings. The values are those of the pair with the highest work of separation less the cost of its two cuts, which is the potential's less what the bare slabs gain in DFT. Band edges are those of the unstrained bulk crystals in HSE06, plus any spin–orbit shift from r²SCAN in VASP, lined up by the atoms' potentials in each slab's middle, and followed to the interface along any field there.", "check_against_measurements": {"summary": "The barriers were compared with published measurements on 249 pairs, whatever face was measured and with a pair's two barriers related by its measured gap, and were 0.45 eV off for electrons and 0.53 for holes (root mean square), with the largest misses on wide gaps. Their differences between two substrates under one metal beat predicting none, though for electrons only narrowly without the gaps of over 5 eV, but those between two metals on one substrate didn't: they were 0.44 eV off against 0.38, though 70% of those measured at 0.2 eV or more had the right sign. The works were compared with those of 62 pairs, mostly from liquid drops on ceramics or glass and then raised by 28% (the median by which the solid metals' calculated surface energies exceed their liquids' measured surface tensions), and were 0.76 J/m² too high on average, most of all on nitrides, SiC and diamond, and their differences were worse than predicting none (1.04 against 0.54 J/m²). The dipole is unchecked. Where two metals' barriers were calculated to differ by 0.65 eV or more, the measured difference was typically a third of that, so a ranking of metals is the calculation's, and may not hold in real contacts. The 25 electron barriers that were calculated at 0.6 eV or less, with 1.5 eV or more for holes, were 0.5 eV too low on average. About a fifth of the library was added after this comparison: most of its magnets, ordered alloys and semimetals, every crystal of over 24 atoms, and those with Pr, Nd or a noble gas. Eleven electron barriers with those metals, seven of them Cr's, were then 0.77 eV off, or 0.43 without Cr on BN, which was 2.2 eV too low. Three more were stopped unfinished.", "properties": {"electron barrier": {"bar": "missed, with an error in a change of substrate of 0.63 eV, against a bar of 0.40 and 1.31 for predicting no change", "least_change_taken_as_resolved": "0.65 eV"}, "hole barrier": {"bar": "missed, with an error in a change of substrate of 0.80 eV, against a bar of 0.40 and 1.71 for predicting no change", "least_change_taken_as_resolved": "0.8 eV"}}, "failed": {"a barrier's change between two metals on one substrate": "an error of 0.44 eV, against a bar of 0.40 and 0.38 for predicting no change", "work of separation": "an error in a change of 1.04 J/m², against a bar of 0.45 and 0.54 for predicting no change"}}, "known_limit": "Against measurements of liquid metals on crystals with a gap, this method's works of separation did worse than predicting no change. They are those of ideal, clean faces, and can be many times the measured ones, above all on diamond, SiC and nitrides.", "warnings": ["Under this face, AlGaN₂'s ordered cell has planes with unlike shares of Ga and Al, where a random alloy's are alike. So its bare levels and the values belong to this ordering and ending, and needn't be the alloy's.", "AlGaN₂ is a small ordered cell, which stands for a crystal whose mixed atoms are usually disordered. Its gap and band edges may differ from a random one's by a few tenths of an eV.", "Nothing tests how far the two crystals would react in time, or whether this interface could be grown. Other faces, endings or oxygen contents can give very different values."], "substrate": {"formula": "AlGaN2", "space_group": "Pmc2_1", "lattice_lengths_A": [3.141, 5.435, 5.088], "face": "(010)", "cells_in_the_ending": 1, "outer_planes_before_relaxing": "GaN, AlN at 0.9 Å, AlN at 2.7 Å", "on_the_relaxed_bare_face": "each element's outermost atom lies at a depth of 0.0 Å for N, 0.2 Å for Ga and 0.8 Å for Al", "hse06_gap_eV": 4.39, "r2scan_rvv10_gap_without_spin_orbit_coupling_eV": 3.55, "spin_orbit_coupling_included": true, "bare_ionisation_energy_eV": 6.84, "bare_electron_affinity_eV": 2.45}, "film": {"formula": "TaN", "space_group": "Fm-3m", "lattice_lengths_A": [4.389, 4.389, 4.389], "face": "(100)", "cells_in_the_ending": 1, "outer_planes_before_relaxing": "TaN, TaN at 2.2 Å", "on_the_relaxed_bare_face": "each element's outermost atom lies at a depth of 0.0 Å for N and 0.4 Å for Ta", "note": "The lattice lengths are the unstrained crystal's, and the bare levels the strained film's.", "bare_work_function_eV": 3.11}, "fit": "5 cells of TaN(100) on 3 of AlGaN₂(010), with [011] along [100], in 47.9 Å² and 156 atoms; the film is strained by +1.2% and −1.6% in the plane and +0.4% along its normal", "values": {"electron_barrier_eV": 1.79, "hole_barrier_eV": 2.6, "work_of_separation_J_per_m2": 2.4, "shortest_distance_across_A": 1.93, "interface_dipole_eV": -1.13}, "standard_errors": {}, "definitions": {"electron_barrier_eV": "The substrate's conduction edge less the Fermi level.", "hole_barrier_eV": "The Fermi level less the substrate's valence edge.", "work_of_separation_J_per_m2": "The energy to part the interface into two relaxed slabs, with the film still strained.", "shortest_distance_across_A": "The shortest distance between an atom of the substrate and one of the film.", "interface_dipole_eV": "How far joining raises the film's levels against the substrate's, from where a common vacuum level puts them."}, "search": ["the learned potential PET-MAD, with D3's dispersion, relaxed 32 placings, and has a work of separation of 2.35 J/m² for this one", "AlGaN₂ ends, before relaxing and in one cell of its face, in GaN, AlN at 0.9 Å, AlN at 2.7 Å", "TaN ends, before relaxing and in one cell of its face, in TaN, TaN at 2.2 Å", "AlGaN₂'s indices are on its ordered cell's axes, and its (010) is the (10-10) face of its parent wurtzite"], "other_endings": [], "bonding": "shortest distance across 1.93 Å (Ta–N, the film's atom first); contacts within 1.17 times their covalent radii and 0.7 Å of both atoms' shortest: Ta–N 6.3 per nm² at 1.93–2.10 Å, Ta–Ga 6.3 per nm² at 2.59–2.63 Å", "structure": {"cell_A": [[3.141, 0.0, 0.0], [0.0, 15.263, 0.0], [0.0, 0.0, 48.0]], "symbols": "Ga N Al N N Al N Ga Ga N Al N N Al N Ga Ga N Al N N Al N Ga Ga N Al N N Al N Ga Ga N Al N N Al N Ga Ga N Al N N Al N Ga Ga N Al N N Al N Ga Ga N Al N N Al N Ga Ga N Al N N Al N Ga Ga N Al N N Al N Ga Ga N Al N N Al N Ga Ga N Al N N Al N Ga Ta N Ta N Ta N Ta N Ta N Ta N Ta N Ta N Ta N Ta N Ta N Ta N Ta N Ta N Ta N Ta N Ta N Ta N Ta N Ta N Ta N Ta N Ta N Ta N Ta N Ta N Ta N Ta N Ta N Ta N", "substrate_atoms": 96, "positions_from_the_learned_potential_A": [[3.14, 0.17, 7.3], [0.0, 1.96, 7.09], [1.57, 2.53, 7.85], [1.57, 4.42, 7.95], [1.57, 1.89, 9.69], [1.57, 0.01, 9.77], [3.14, 4.5, 10.6], [3.14, 2.53, 10.62], [0.0, 0.0, 12.46], [0.0, 1.96, 12.49], [1.57, 2.54, 13.36], [1.57, 4.43, 13.4], [1.57, 1.89, 15.12], [1.57, 0.0, 15.16], [0.0, 4.51, 16.03], [0.0, 2.55, 16.06], [0.0, 0.0, 17.89], [0.0, 1.96, 17.92], [1.57, 2.54, 18.79], [1.57, 4.43, 18.83], [1.57, 1.89, 20.56], [1.57, 0.0, 20.6], [0.0, 4.51, 21.47], [0.0, 2.55, 21.5], [3.14, 15.26, 23.31], [0.0, 1.95, 23.31], [1.57, 2.57, 24.1], [1.57, 4.44, 24.27], [1.57, 1.88, 25.8], [1.57, 0.02, 25.99], [3.14, 4.38, 27.0], [0.0, 2.34, 26.74], [3.14, 5.26, 7.3], [0.0, 7.05, 7.09], [1.57, 7.62, 7.85], [1.57, 9.51, 7.95], [1.57, 6.98, 9.69], [1.57, 5.1, 9.77], [3.14, 9.59, 10.6], [3.14, 7.62, 10.62], [0.0, 5.09, 12.46], [0.0, 7.05, 12.49], [1.57, 7.63, 13.36], [1.57, 9.52, 13.4], [1.57, 6.98, 15.12], [1.57, 5.09, 15.16], [0.0, 9.6, 16.03], [0.0, 7.63, 16.06], [0.0, 5.09, 17.89], [0.0, 7.05, 17.92], [1.57, 7.63, 18.79], [1.57, 9.52, 18.83], [1.57, 6.98, 20.56], [1.57, 5.09, 20.6], [0.0, 9.6, 21.47], [0.0, 7.63, 21.5], [3.14, 5.12, 23.32], [0.0, 7.07, 23.37], [1.57, 7.62, 24.26], [1.57, 9.53, 24.33], [1.57, 6.9, 26.0], [1.57, 5.0, 26.06], [3.14, 9.68, 27.03], [3.14, 7.33, 27.08], [3.14, 10.35, 7.3], [0.0, 12.14, 7.09], [1.57, 12.71, 7.85], [1.57, 14.6, 7.95], [1.57, 12.07, 9.69], [1.57, 10.19, 9.77], [3.14, 14.67, 10.6], [3.14, 12.71, 10.62], [0.0, 10.18, 12.46], [0.0, 12.14, 12.49], [1.57, 12.72, 13.36], [1.57, 14.61, 13.4], [1.57, 12.06, 15.12], [1.57, 10.18, 15.16], [0.0, 14.68, 16.03], [0.0, 12.72, 16.06], [0.0, 10.18, 17.89], [0.0, 12.14, 17.92], [1.57, 12.72, 18.79], [1.57, 14.61, 18.83], [1.57, 12.06, 20.56], [1.57, 10.18, 20.6], [0.0, 14.68, 21.47], [0.0, 12.72, 21.5], [3.14, 10.16, 23.33], [0.0, 12.12, 23.36], [1.57, 12.71, 24.22], [1.57, 14.59, 24.27], [1.57, 12.13, 26.01], [1.57, 10.24, 26.06], [0.0, 14.91, 27.0], [0.0, 12.74, 27.05], [1.42, 14.36, 40.55], [2.99, 0.62, 40.91], [3.06, 0.63, 38.63], [1.49, 14.37, 38.38], [1.42, 14.36, 36.16], [2.99, 0.63, 36.37], [3.14, 0.66, 34.15], [1.57, 14.39, 33.91], [1.54, 14.32, 31.66], [3.13, 0.62, 31.88], [3.14, 0.56, 28.85], [1.57, 14.46, 29.54], [1.42, 11.3, 40.55], [2.99, 12.83, 40.91], [3.06, 12.84, 38.63], [1.49, 11.32, 38.38], [1.42, 11.31, 36.16], [2.99, 12.84, 36.37], [3.14, 12.84, 34.17], [1.58, 11.31, 33.91], [1.54, 11.38, 31.68], [3.12, 12.85, 31.98], [3.13, 12.79, 29.69], [1.57, 11.18, 29.56], [1.42, 8.25, 40.55], [2.99, 9.78, 40.91], [3.06, 9.79, 38.63], [1.49, 8.26, 38.38], [1.42, 8.26, 36.16], [2.99, 9.79, 36.37], [3.14, 9.79, 34.15], [1.58, 8.27, 33.92], [1.55, 8.19, 31.7], [3.13, 9.79, 31.92], [0.0, 9.78, 28.95], [1.57, 8.42, 29.62], [1.42, 5.2, 40.55], [2.99, 6.73, 40.91], [3.06, 6.73, 38.63], [1.49, 5.21, 38.38], [1.42, 5.21, 36.16], [2.99, 6.73, 36.37], [0.0, 6.73, 34.17], [1.58, 5.18, 33.9], [1.54, 5.25, 31.66], [3.12, 6.72, 31.97], [3.13, 6.8, 29.69], [1.57, 5.14, 29.52], [1.42, 2.15, 40.55], [2.99, 3.68, 40.91], [3.06, 3.68, 38.63], [1.49, 2.16, 38.38], [1.42, 2.15, 36.16], [2.99, 3.68, 36.37], [3.14, 3.65, 34.14], [1.57, 2.16, 33.91], [1.55, 2.15, 31.66], [3.13, 3.68, 31.85], [3.14, 3.74, 28.94], [1.57, 2.16, 29.63]], "relaxed_positions_A": [[3.14, 0.17, 7.3], [0.0, 1.96, 7.09], [1.57, 2.53, 7.85], [1.57, 4.42, 7.95], [1.57, 1.89, 9.69], [1.57, 0.01, 9.77], [3.14, 4.5, 10.6], [3.14, 2.53, 10.62], [0.0, 0.0, 12.46], [0.0, 1.96, 12.49], [1.57, 2.54, 13.36], [1.57, 4.43, 13.4], [1.57, 1.89, 15.12], [1.57, 0.0, 15.16], [0.0, 4.51, 16.03], [0.0, 2.55, 16.06], [0.0, 0.0, 17.89], [0.0, 1.96, 17.92], [1.57, 2.54, 18.79], [1.57, 4.43, 18.83], [1.57, 1.89, 20.56], [1.57, 0.0, 20.6], [0.0, 4.51, 21.47], [0.0, 2.55, 21.5], [3.14, 15.26, 23.32], [0.0, 1.95, 23.31], [1.57, 2.56, 24.13], [1.57, 4.43, 24.28], [1.57, 1.87, 25.82], [1.57, 0.01, 26.01], [3.14, 4.33, 27.02], [0.0, 2.34, 26.78], [3.14, 5.26, 7.3], [0.0, 7.05, 7.09], [1.57, 7.62, 7.85], [1.57, 9.51, 7.95], [1.57, 6.98, 9.69], [1.57, 5.1, 9.77], [3.14, 9.59, 10.6], [3.14, 7.62, 10.62], [0.0, 5.09, 12.46], [0.0, 7.05, 12.49], [1.57, 7.63, 13.36], [1.57, 9.52, 13.4], [1.57, 6.98, 15.12], [1.57, 5.09, 15.16], [0.0, 9.6, 16.03], [0.0, 7.63, 16.06], [0.0, 5.09, 17.89], [0.0, 7.05, 17.92], [1.57, 7.63, 18.79], [1.57, 9.52, 18.83], [1.57, 6.98, 20.56], [1.57, 5.09, 20.6], [0.0, 9.6, 21.47], [0.0, 7.63, 21.5], [3.14, 5.11, 23.34], [0.0, 7.06, 23.35], [1.57, 7.61, 24.26], [1.57, 9.52, 24.32], [1.57, 6.87, 25.98], [1.57, 4.97, 26.11], [3.14, 9.67, 27.03], [3.14, 7.29, 27.08], [3.14, 10.35, 7.3], [0.0, 12.14, 7.09], [1.57, 12.71, 7.85], [1.57, 14.6, 7.95], [1.57, 12.07, 9.69], [1.57, 10.19, 9.77], [3.14, 14.67, 10.6], [3.14, 12.71, 10.62], [0.0, 10.18, 12.46], [0.0, 12.14, 12.49], [1.57, 12.72, 13.36], [1.57, 14.61, 13.4], [1.57, 12.06, 15.12], [1.57, 10.18, 15.16], [0.0, 14.68, 16.03], [0.0, 12.72, 16.06], [0.0, 10.18, 17.89], [0.0, 12.14, 17.92], [1.57, 12.72, 18.79], [1.57, 14.61, 18.83], [1.57, 12.06, 20.56], [1.57, 10.18, 20.6], [0.0, 14.68, 21.47], [0.0, 12.72, 21.5], [3.14, 10.17, 23.34], [0.0, 12.12, 23.34], [1.57, 12.71, 24.22], [1.57, 14.59, 24.27], [1.57, 12.11, 25.98], [1.57, 10.24, 26.07], [-0.0, 14.93, 27.02], [0.0, 12.7, 27.06], [1.22, 14.32, 40.49], [2.79, 0.59, 40.85], [2.86, 0.6, 38.56], [1.29, 14.34, 38.31], [1.22, 14.33, 36.1], [2.79, 0.6, 36.3], [3.19, 0.6, 34.11], [1.61, 14.36, 33.86], [1.49, 14.27, 31.64], [3.11, 0.59, 31.8], [3.14, 0.53, 28.88], [1.57, 14.41, 29.53], [1.22, 11.27, 40.49], [2.79, 12.8, 40.85], [2.86, 12.81, 38.56], [1.29, 11.28, 38.31], [1.22, 11.28, 36.1], [2.79, 12.81, 36.3], [3.19, 12.82, 34.13], [1.61, 11.28, 33.87], [1.5, 11.34, 31.66], [3.07, 12.83, 31.94], [3.13, 12.71, 29.65], [1.57, 11.13, 29.52], [1.22, 8.22, 40.49], [2.79, 9.75, 40.85], [2.86, 9.76, 38.56], [1.29, 8.23, 38.31], [1.22, 8.23, 36.1], [2.79, 9.75, 36.3], [3.18, 9.76, 34.12], [1.61, 8.24, 33.88], [1.49, 8.17, 31.68], [3.11, 9.75, 31.85], [-0.0, 9.75, 28.95], [1.57, 8.38, 29.59], [1.22, 5.17, 40.49], [2.79, 6.7, 40.85], [2.86, 6.7, 38.56], [1.29, 5.18, 38.31], [1.22, 5.17, 36.1], [2.79, 6.7, 36.3], [0.06, 6.69, 34.13], [1.61, 5.15, 33.84], [1.49, 5.26, 31.62], [3.07, 6.69, 31.93], [3.13, 6.77, 29.65], [1.57, 5.12, 29.47], [1.22, 2.11, 40.49], [2.79, 3.64, 40.85], [2.86, 3.65, 38.56], [1.29, 2.13, 38.31], [1.22, 2.12, 36.1], [2.79, 3.65, 36.3], [3.19, 3.65, 34.11], [1.6, 2.13, 33.83], [1.51, 2.12, 31.64], [3.11, 3.65, 31.74], [3.14, 3.72, 29.03], [1.59, 2.08, 29.6]], "largest_force_eV_per_A": 0.023}, "run_times": ["structure search with the learned potential PET-MAD and D3 (156 atoms): 216 s on 16 vCPUs (AMD EPYC).", "r²SCAN+rVV10 potentials and edges of a bulk crystal in our DFT code (8 atoms): 5 s on 16 vCPUs (AMD EPYC).", "HSE06 band edges of a bulk crystal in our DFT code (8 atoms): 7 s on 16 vCPUs (AMD EPYC).", "r²SCAN+rVV10 relaxation of a slab in our DFT code, 3 runs (60 to 156 atoms): 102 to 1,070 s each on 16 vCPUs (AMD EPYC, Intel Xeon).", "r²SCAN+rVV10 single point of a slab in our DFT code, 3 runs (60 to 156 atoms): 48 to 449 s each on 16 vCPUs (Intel Xeon)."]}